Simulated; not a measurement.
{"reaction": "Ni(acac)2 + N2H4 → Ni(NH2NH)(acac) + Hacac", "what": "Protolysis in the gas: the NH2NH of N2H4 takes the place of acac on Ni, and that leaves with its H.", "abbreviations": {"Hacac": "acetylacetone (enol), C5H8O2", "acac": "acetylacetonate, C5H7O2"}, "about": "One reaction of two uncharged molecules in the gas. The first is a precursor for atomic layer or chemical vapour deposition, a fragment of one or the product of its earlier exchanges, and the other a co-reactant, etchant, by-product or radical that it may meet. Such reactions run where doses overlap, and are only analogues of those on a surface. The reaction was listed by rule, so the same pair may react faster in another way, and its molecules may never have been made. Each is taken as a monomer, though some, such as BH3 and many of Al's, dimerise. Formulas show which atoms are joined, and no multiple bonds.", "method": {"program": "PySCF 2.15.1, in Gaussian basis sets with density fitting. Elements beyond Kr have scalar-relativistic core potentials, and lighter ones no relativity.", "search": "The learned potential OrbMol-v2 searched each molecule's shapes, conformers and spins. It sought the path from random guesses with the bonds half made, and by drawing the free molecules together, and followed each saddle down on both sides. Isomers of one complex are taken to interconvert freely.", "structures": "The lowest few forms of each molecule and the lowest path's saddles were relaxed in ωB97X-D3(BJ), in def2-TZVP with def2-SVP on C and H. So were that path's intermediates, and the reactants' complex and the deepest one where the potential binds them by over 34 kJ/mol, in one whole spin. That functional also gave the harmonic vibrations (by finite differences), the dipoles, the Mayer bond orders and the Hirshfeld charges, whose free atoms are spherical, spin-restricted Hartree–Fock ones. A structure that is marked as repeated is ωB97X-V's instead, as are its vibrations.", "energies": "Single points on those structures in def2-TZVPD, with no counterpoise correction. ωB97M-V is the main method, and each molecule has the spin that is lowest in it. Open shells are unrestricted, and so is a singlet saddle, pair's complex or molecule with a partly filled d shell, where ωB97X-D3(BJ) finds that lower. Those states were tested for stability only in that functional, from which the others start. The d⁰ molecules of Cr, Ru and Os were tested too, unless a doubt says otherwise, but are taken as open shells only where all four functionals prefer that by 8 kJ/mol or more, since exact exchange favours it. Other singlet molecules are restricted and untested. r²SCAN has no exact exchange, and usually puts barriers too low. Spin–orbit coupling is left out, but for the levels of free O, OH and halogen atoms, which are from separate first-order PBE0 runs in our DFT code.", "thermal_terms": "Ideal gases at 1 bar, of rigid rotors with unscaled harmonic vibrations, each in one conformer. The entropy of modes under about 100 cm⁻¹ is damped by Grimme's formula. All the methods share these terms.", "rates": "Transition-state theory from the free reactants over each saddle, with Eckart's tunnelling. That is in series with their meeting, as hard spheres 5 Å across, and with the products' parting, by detailed balance with such a meeting (or for a single product, with its falling apart at kT/h). They're forward rates, in the limit of high pressure, with any complex in a steady state. An error of 10 kJ/mol changes one eightfold at 300 °C. The shared entropies' error can be tenfold too, and isn't in the spread."}, "known_errors": ["Against measurements on small molecules, ωB97M-V missed three of our five marks. Its reaction enthalpies are off by 7 kJ/mol on average (8%) in 27 cases with no transition metal, which passed, and by 20 (24%) in 14 with one, which missed. Its 16 rates of abstraction are off threefold on average, which passed. Its 12 other rates are off twentyfold, and their changes between like cases by 106%, which missed. The worst are its only two of transition metals: Ti(NMe2)4 with NH3 is ten million times too slow, for no known reason, and Fe(CO)4 with H2, which changes spin, 20,000 times too fast. Its 20 activation energies are off by 7 kJ/mol (42%), which missed. In that order CCSD(T), which lacks that Ti case, is off by 6%, 16%, elevenfold, eightfold and 21%. Four more cases have no calculated rate. Nearly all the rates are of silanes and germanes, and none is of Mo, W, Ru, Rh or Ir, nor of an exchange between centres, a silylation, an addition to an oxo or a transfer of O.", "In 47 random cases with a rate, most of them small, a separate search from other random starts gave one over ten times higher in 1 (2%), by 300,000 times, and over ten times lower in 2.", "DFT refines only the potential's lowest saddle for a stage, unless that fails. "], "molecules": {"Ni(acac)2": {"spin": "triplet", "other_spins_over_it_kJ_mol": {"singlet": {"ωB97M-V": 2.5, "PW6B95-D3(BJ)": -3.7, "PBE0-D3(BJ)": 3.9, "r²SCAN-D4": -16.6}}, "reacting_bonds": ["Ni–O 1.93 Å, order 0.53; summed over that group's 2 donor atoms, 1.03"], "charges_e": ["Ni +0.42"], "dipole_D": 0.79, "symmetry_number": 2}, "N2H4": {"spin": "singlet", "reacting_bonds": ["H–N 1.02 Å, order 0.99"], "dipole_D": 2.04, "symmetry_number": 2}, "Ni(NH2NH)(acac)": {"repeated": "So it was repeated in ωB97X-V, which gave any structure and vibrations here. ", "spin": "singlet", "reacting_bonds": ["Ni–N 1.83 Å, order 0.86; summed over that group's 2 donor atoms, 1.44"], "charges_e": ["Ni +0.16"], "dipole_D": 2.49, "symmetry_number": 1}, "Hacac": {"spin": "singlet", "reacting_bonds": ["H–O 1.01 Å, order 0.86"], "dipole_D": 3.23, "symmetry_number": 1}}, "reaction_enthalpy_at_298_K_kJ_mol": {"ωB97M-V": 76.8, "PW6B95-D3(BJ)": 70.2, "PBE0-D3(BJ)": 72.8, "r²SCAN-D4": 43.4, "range": "33.4 kJ/mol, 51% of their mean size", "signs": "agree"}, "of_which_zero_point_kJ_mol": 3.9, "reaction_entropy_at_298_K_J_mol_K": -3.6, "ωB97M-V_reaction_free_energy_at_1_bar_kJ_mol": {"100 °C": 77.5, "200 °C": 76.9, "300 °C": 76.3, "400 °C": 75.6}, "paths": [{"whole_spin": "singlet", "tries": 308, "path": "The lowest found. A lower one may exist.", "stages": [{"imaginary_mode_cm-1": "70i", "enthalpy_over_the_free_reactants_at_298_K_kJ_mol": {"ωB97M-V": 61.3, "PW6B95-D3(BJ)": 55.0, "PBE0-D3(BJ)": 58.7, "r²SCAN-D4": 47.8, "range": "13.5 kJ/mol, 24% of their mean size", "signs": "agree"}, "of_which_zero_point_kJ_mol": 5.0, "entropy_at_298_K_J_mol_K": -185.3, "parting": ["Ni–O 2.03 Å, order 0.35", "H–N 1.03 Å, order 0.94"], "forming": ["Ni–N 1.95 Å, order 0.53; summed over that group's 2 donor atoms, 0.82", "H–O 1.91 Å, order 0.07"], "charge_on_the_first_reactants_atoms_e": -0.32, "spin_on_them": -0.04, "structure_Å": "Ni 0.00 0.00 0.00; C -2.22 0.20 3.56; H -1.95 0.38 4.61; H -2.98 0.93 3.25; H -2.69 -0.80 3.48; C -1.04 0.27 2.62; O -1.32 0.07 1.40; C 0.24 0.54 3.14; H 0.33 0.68 4.22; C 1.39 0.69 2.35; C 2.71 1.03 3.01; H 3.42 0.22 2.81; H 3.11 1.95 2.55; H 2.61 1.18 4.10; O 1.44 0.56 1.09; C 1.72 -2.93 -4.89; H 1.01 -3.74 -5.12; H 1.63 -2.18 -5.68; H 2.74 -3.34 -4.88; C 1.31 -2.31 -3.56; O 0.22 -1.68 -3.54; C 2.20 -2.48 -2.45; H 3.17 -2.94 -2.65; C 1.91 -2.14 -1.12; C 2.99 -2.28 -0.07; H 3.18 -1.28 0.36; H 3.92 -2.70 -0.46; H 2.61 -2.91 0.75; O 0.77 -1.74 -0.72; N 0.03 0.64 -2.08; H 0.47 0.05 -2.80; H -0.28 1.52 -2.47; N -1.10 -0.14 -1.61; H -0.99 -1.06 -2.05; H -1.99 0.29 -1.83"}, {"repeated": "So it was repeated in ωB97X-V, which gave any structure and vibrations here. ", "imaginary_mode_cm-1": "720i", "enthalpy_over_the_free_reactants_at_298_K_kJ_mol": {"ωB97M-V": 50.6, "PW6B95-D3(BJ)": 44.9, "PBE0-D3(BJ)": 36.0, "r²SCAN-D4": 9.2, "range": "41.4 kJ/mol, 118% of their mean size", "signs": "agree"}, "of_which_zero_point_kJ_mol": -4.8, "entropy_at_298_K_J_mol_K": -180.5, "parting": ["Ni–O 3.68 Å, order 0.00", "H–N 1.25 Å, order 0.52"], "forming": ["Ni–N 1.85 Å, order 0.71; summed over that group's 2 donor atoms, 1.34", "H–O 1.24 Å, order 0.52"], "charge_on_the_first_reactants_atoms_e": -0.34, "structure_Å": "Ni 0.00 0.00 0.00; C -3.69 -3.73 -1.80; H -4.09 -3.23 -0.90; H -4.35 -3.46 -2.64; H -3.72 -4.82 -1.66; C -2.30 -3.19 -2.09; O -2.19 -1.96 -2.22; C -1.24 -4.14 -2.21; H -1.51 -5.19 -2.12; C 0.09 -3.87 -2.54; C 1.02 -5.04 -2.81; H 1.88 -4.98 -2.12; H 0.53 -6.02 -2.69; H 1.42 -4.96 -3.83; O 0.66 -2.73 -2.68; C 2.61 -1.03 3.04; H 2.59 -0.89 4.13; H 2.66 -2.11 2.82; H 3.51 -0.57 2.62; C 1.39 -0.46 2.36; O 1.37 -0.58 1.10; C 0.38 0.16 3.13; H 0.51 0.20 4.21; C -0.78 0.73 2.57; C -1.80 1.38 3.47; H -2.77 0.88 3.33; H -1.52 1.34 4.53; H -1.93 2.43 3.16; O -1.06 0.75 1.33; N 0.41 -0.48 -1.74; H 0.36 -1.64 -2.19; H 1.12 0.09 -2.20; N -0.82 0.21 -1.66; H -0.86 1.10 -2.13; H -1.58 -0.45 -1.91"}]}, {"whole_spin": "triplet", "tries": 92, "path": "The lowest found. A lower one may exist.", "stages": [{"no_barrier": "On the potential the free products can fall together into the reactants' complex with no barrier. ωB97X-D3(BJ) single points at 19 places on that approach, from +32 to -56 kJ/mol over those molecules in their lowest spins, show none over 4 kJ/mol, though one between two of them wouldn't show, and that functional and basis tend to bind more than ωB97M-V does."}], "lowest_complexes_found": [{"what": "the reactants' complex", "enthalpy_over_the_free_reactants_at_298_K_kJ_mol": {"ωB97M-V": -87.9, "PW6B95-D3(BJ)": -78.6, "PBE0-D3(BJ)": -81.0, "r²SCAN-D4": -88.4, "range": "9.8 kJ/mol, 12% of their mean size", "signs": "agree"}, "entropy_at_298_K_J_mol_K": -159.3, "parting": ["Ni–O 1.99 Å, order 0.46; summed over that group's 2 donor atoms, 0.87", "H–N 1.02 Å, order 0.99"], "forming": ["Ni–N 2.11 Å, order 0.43", "H–O 2.08 Å, order 0.04"], "charge_on_the_first_reactants_atoms_e": -0.18, "spin_on_them": 1.95}]}], "rates": {"whole_spin": "triplet", "no_saddle": "The methods enter only by the reaction's free energy, so their agreement says nothing of the rate's error.", "°C": [100, 200, 300, 400], "log10_rate_constant_cm3_per_molecule_and_s": {"ωB97M-V": [-20.4, -18.0, -16.4, -15.3], "PW6B95-D3(BJ)": [-19.5, -17.3, -15.8, -14.8], "PBE0-D3(BJ)": [-19.9, -17.6, -16.1, -15.0], "r²SCAN-D4": [-15.7, -14.3, -13.4, -12.7], "range": [4.7, 3.7, 3.0, 2.6]}, "ωB97M-V_log10_chance_per_collision": [-11.0, -8.7, -7.1, -6.0], "ωB97M-V_limited_at_300_°C_by": "the products' parting, so this is only a ceiling, and the need to line up can make the real rate far lower"}, "doubts": ["Some of these results are doubtful; see the notes after them."], "notes_on_the_results": {"doubts": ["Ni(acac)2 is lower as a singlet in PW6B95-D3(BJ) (4 kJ/mol) and r²SCAN-D4 (17 kJ/mol), but every method's values are for the triplet.", "The singlet saddle mixes spins (⟨S²⟩ is 0.75 in ωB97M-V, for 0), so one determinant describes it poorly, and nothing was projected out.", "The rate is the triplet path's, which the products in their lowest spins can reach only by a change of spin. That crossing wasn't calculated, and can make it far slower, unless they can first form in that spin at little cost."]}, "run_times": ["search over shapes, conformers and spins, with the learned potential OrbMol-v2 (29 atoms): 203 s on 16 vCPUs (AMD EPYC).", "ωB97X-D3(BJ) relaxations and vibrations, and single points in four functionals, in PySCF (29 atoms): 9,470 s on 16 vCPUs (AMD EPYC).", "search over shapes, conformers and spins, with the learned potential OrbMol-v2, 3 runs (6 to 20 atoms): 16 to 150 s each on 4 vCPUs (AMD EPYC).", "ωB97X-D3(BJ) relaxations and vibrations, and single points in four functionals, in PySCF (6 atoms): 35 s on 4 vCPUs (AMD EPYC).", "ωB97X-D3(BJ) relaxations and vibrations, and single points in four functionals, in PySCF, 2 runs (15 to 20 atoms): 399 to 3,275 s each on 8 vCPUs (AMD EPYC).", "search for a reaction's path, with the learned potential OrbMol-v2, 3 runs (35 atoms): 1,001 to 5,231 s each on 16 vCPUs (AMD EPYC, Intel Xeon).", "ωB97X-D3(BJ) saddle search and vibrations, and single points in four functionals, in PySCF, 2 runs (35 atoms): 6,629 to 14,650 s each on 32 vCPUs (Intel Xeon).", "ωB97X-V saddle search and vibrations, and single points in four functionals, in PySCF (35 atoms): 11,891 s on 32 vCPUs (AMD EPYC).", "ωB97X-D3(BJ) single points along a path, in PySCF (35 atoms): 9,457 s on 32 vCPUs (AMD EPYC).", "ωB97X-D3(BJ) relaxation of a complex, its vibrations, and single points in four functionals, in PySCF (35 atoms): 11,347 s on 32 vCPUs (Intel Xeon).", "ωB97X-V relaxations and vibrations, and single points in four functionals, in PySCF (20 atoms): 1,973 s on 32 vCPUs (Intel Xeon)."]}